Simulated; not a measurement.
{"reaction": "SiH2Cl2 + SiCl2 → SiHCl2SiHCl2", "what": "Insertion in the gas: SiCl2 inserts into the Si–H bond.", "about": "One reaction of two uncharged molecules in the gas. The first is a precursor for atomic layer or chemical vapour deposition, a fragment of one or the product of its earlier exchanges, and the other a co-reactant, etchant, by-product or radical that it may meet. Such reactions run where doses overlap, and are only analogues of those on a surface. The reaction was listed by rule, so the same pair may react faster in another way, and its molecules may never have been made. Each is taken as a monomer, though some, such as BH3 and many of Al's, dimerise. Formulas show which atoms are joined, and no multiple bonds.", "method": {"program": "PySCF 2.15.1, in Gaussian basis sets with density fitting. Elements beyond Kr have scalar-relativistic core potentials, and lighter ones no relativity.", "search": "The learned potential OrbMol-v2 searched each molecule's shapes, conformers and spins. It sought the path from random guesses with the bonds half made, and by drawing the free molecules together, and followed each saddle down on both sides. Isomers of one complex are taken to interconvert freely.", "structures": "The lowest few forms of each molecule and the lowest path's saddles were relaxed in ωB97X-D3(BJ), in def2-TZVP with def2-SVP on C and H. So were that path's intermediates, and the reactants' complex and the deepest one where the potential binds them by over 34 kJ/mol, in one whole spin. That functional also gave the harmonic vibrations (by finite differences), the dipoles, the Mayer bond orders and the Hirshfeld charges, whose free atoms are spherical, spin-restricted Hartree–Fock ones.", "energies": "Single points on those structures in def2-TZVPD, with no counterpoise correction. ωB97M-V is the main method, and each molecule has the spin that is lowest in it. Open shells are unrestricted, and so is a singlet saddle, pair's complex or molecule with a partly filled d shell, where ωB97X-D3(BJ) finds that lower. Those states were tested for stability only in that functional, from which the others start. The d⁰ molecules of Cr, Ru and Os were tested too, unless a doubt says otherwise, but are taken as open shells only where all four functionals prefer that by 8 kJ/mol or more, since exact exchange favours it. Other singlet molecules are restricted and untested. r²SCAN has no exact exchange, and usually puts barriers too low. Spin–orbit coupling is left out, but for the levels of free O, OH and halogen atoms, which are from separate first-order PBE0 runs in our DFT code.", "CCSD(T)": "On restricted Hartree–Fock orbitals with a frozen core, in def2-TZVPP, plus MP2's change on going to def2-QZVPP. It isn't extrapolated to a complete basis. Transition metals' outer s and p shells, and the d shells of Ga to Br and In to I, are correlated in these valence bases with no counterpoise correction, which overbinds their saddles and complexes (by up to 26 kJ/mol, or 39%, in a few tests in MP2).", "thermal_terms": "Ideal gases at 1 bar, of rigid rotors with unscaled harmonic vibrations, each in one conformer. The entropy of modes under about 100 cm⁻¹ is damped by Grimme's formula. All the methods share these terms.", "rates": "Transition-state theory from the free reactants over each saddle, with Eckart's tunnelling. That is in series with their meeting, as hard spheres 5 Å across, and with the products' parting, by detailed balance with such a meeting (or for a single product, with its falling apart at kT/h). They're forward rates, in the limit of high pressure, with any complex in a steady state. An error of 10 kJ/mol changes one eightfold at 300 °C. The shared entropies' error can be tenfold too, and isn't in the spread."}, "known_errors": ["Against measurements on small molecules, ωB97M-V missed three of our five marks. Its reaction enthalpies are off by 7 kJ/mol on average (8%) in 27 cases with no transition metal, which passed, and by 20 (24%) in 14 with one, which missed. Its 16 rates of abstraction are off threefold on average, which passed. Its 12 other rates are off twentyfold, and their changes between like cases by 106%, which missed. The worst are its only two of transition metals: Ti(NMe2)4 with NH3 is ten million times too slow, for no known reason, and Fe(CO)4 with H2, which changes spin, 20,000 times too fast. Its 20 activation energies are off by 7 kJ/mol (42%), which missed. In that order CCSD(T), which lacks that Ti case, is off by 6%, 16%, elevenfold, eightfold and 21%. Four more cases have no calculated rate. Nearly all the rates are of silanes and germanes, and none is of Mo, W, Ru, Rh or Ir, nor of an exchange between centres, a silylation, an addition to an oxo or a transfer of O.", "In 47 random cases with a rate, most of them small, a separate search from other random starts gave one over ten times higher in 1 (2%), by 300,000 times, and over ten times lower in 2.", "DFT refines only the potential's lowest saddle for a stage, unless that fails. "], "molecules": {"SiH2Cl2": {"spin": "singlet", "reacting_bonds": ["Si–H 1.47 Å, order 0.94"], "charges_e": ["Si +0.35"], "dipole_D": 1.23, "symmetry_number": 2}, "SiCl2": {"spin": "singlet", "dipole_D": 0.89, "symmetry_number": 2}, "SiHCl2SiHCl2": {"spin": "singlet", "reacting_bonds": ["Si–Si 2.32 Å, order 0.90", "Si–H 1.48 Å, order 0.94"], "charges_e": ["Si +0.26", "Si +0.26"], "dipole_D": 0.0, "symmetry_number": 2}}, "the_parted_bond_in_the_product": "Si–H 3.21 Å, order 0.00", "reaction_enthalpy_at_298_K_kJ_mol": {"ωB97M-V": -120.3, "PW6B95-D3(BJ)": -131.0, "PBE0-D3(BJ)": -148.7, "r²SCAN-D4": -147.2, "CCSD(T)": -131.5, "range": "28.4 kJ/mol, 21% of their mean size", "signs": "agree"}, "of_which_zero_point_kJ_mol": 5.7, "reaction_entropy_at_298_K_J_mol_K": -167.2, "ωB97M-V_reaction_free_energy_at_1_bar_kJ_mol": {"100 °C": -57.0, "200 °C": -39.3, "300 °C": -21.6, "400 °C": -4.0}, "paths": [{"whole_spin": "singlet", "tries": 192, "path": "The lowest found. A lower one may exist.", "stages": [{"saddle_between": "the reactants' complex and the product, by descents in DFT", "imaginary_mode_cm-1": "494i", "enthalpy_over_the_free_reactants_at_298_K_kJ_mol": {"ωB97M-V": 78.4, "PW6B95-D3(BJ)": 60.6, "PBE0-D3(BJ)": 45.6, "r²SCAN-D4": 43.1, "CCSD(T)": 73.6, "range": "35.3 kJ/mol, 59% of their mean size", "signs": "agree"}, "of_which_zero_point_kJ_mol": -2.5, "entropy_at_298_K_J_mol_K": -160.6, "parting": ["Si–H 1.71 Å, order 0.46"], "forming": ["Si–Si 2.33 Å, order 0.80", "Si–H 1.78 Å, order 0.46"], "charge_on_the_first_reactants_atoms_e": 0.0, "structure_Å": "Cl 0.00 0.00 0.00; Si 1.97 -0.47 -0.31; H 2.79 -1.97 -0.35; H 2.51 -0.33 1.06; Cl 3.03 0.81 -1.47; Cl 3.40 -2.69 -3.01; Si 1.81 -2.25 -1.81; Cl 1.01 -4.01 -1.14"}]}], "rates": {"°C": [100, 200, 300, 400], "log10_rate_constant_cm3_per_molecule_and_s": {"ωB97M-V": [-25.8, -23.4, -21.8, -20.6], "PW6B95-D3(BJ)": [-23.3, -21.4, -20.2, -19.2], "PBE0-D3(BJ)": [-21.2, -19.8, -18.8, -18.1], "r²SCAN-D4": [-20.9, -19.5, -18.6, -17.9], "CCSD(T)": [-25.1, -22.9, -21.3, -20.3], "range": [4.9, 3.9, 3.2, 2.7]}, "ωB97M-V_log10_chance_per_collision": [-16.3, -13.9, -12.4, -11.3], "ωB97M-V_limited_at_300_°C_by": "a saddle", "ωB97M-V_tunnelling_factor_at_the_highest_saddle": [1.2, 1.1, 1.1, 1.0]}, "doubts": ["A single product has to lose its energy in collisions, so at a reactor's low pressure the rate can be far lower, or the product may fall apart in another way."], "run_times": ["search over shapes, conformers and spins, with the learned potential OrbMol-v2, 3 runs (3 to 8 atoms): 10 to 16 s each on 4 vCPUs (AMD EPYC, Intel Xeon).", "ωB97X-D3(BJ) relaxations and vibrations, and single points in four functionals, in PySCF, 2 runs (3 to 5 atoms): 66 to 74 s each on 4 vCPUs (AMD EPYC).", "ωB97X-D3(BJ) relaxations and vibrations, and single points in four functionals, in PySCF (8 atoms): 403 s on 8 vCPUs (AMD EPYC).", "search for a reaction's path, with the learned potential OrbMol-v2, 2 runs (8 atoms): 162 to 184 s each on 16 vCPUs (AMD EPYC, Intel Xeon).", "ωB97X-D3(BJ) saddle search and vibrations, and single points in four functionals, in PySCF (8 atoms): 759 s on 8 vCPUs (AMD EPYC).", "CCSD(T) in a triple-zeta basis, and MP2 in that and a quadruple-zeta one, in PySCF, 2 runs (8 atoms): 663 to 719 s each on 8 vCPUs (AMD EPYC).", "CCSD(T) in a triple-zeta basis, and MP2 in that and a quadruple-zeta one, in PySCF, 2 runs (3 to 5 atoms): 32 to 63 s each on 4 vCPUs (AMD EPYC)."]}